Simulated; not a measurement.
{"film": "amorphous Ga–Zn oxide (Ga:Zn = 2:1)", "defect": "two H in an oxygen vacancy", "series": "Pairs of H in oxygen vacancies in amorphous Ga–Zn oxide (Ga:Zn = 2:1), from site to site", "method": "Plane-wave PAW DFT in our DFT code, at the one k-point (¼, ¼, ¼) and at the film's own fixed lattice. r²SCAN found the structures, with the middle of a smooth cutoff at 330 eV in the searches and then at 540 eV. HSE06, DD-PBE0 and HISS are single points at those structures, at 510 eV. DD-PBE0 has 1/ε∞ = 0.313 of exact exchange, by the film's calculated ε∞, and HISS is a double range-separated hybrid. An even number of electrons was relaxed without spin, and then tested for a lower magnetic state in r²SCAN, but in the hybrids only at saddles with a narrow gap. \"HSE06, relaxed\" is no single point, but has each structure converged again in HSE06. At each charge DFT relaxed starting structures about the site, and for a full shell that stayed there a learned potential proposed more. The lowest form at the site was taken, which needn't be the lowest in the cell. Where hops were searched, it then settled, step by step, into any lower minimum that it reaches with its electrons kept, either over less than 0.2 eV or, if that minimum is no hop away, by a way no higher than its lowest hop. Values are for the settled form unless they say otherwise. At charge 0 only forms with both H on metals were searched, and others may lie lower. At +2, which was searched less widely, the pair is H₂, or one H on metal with a hydroxyl near it. A hop moves an O or H by over 1.5 Å to another site, or changes what an H is bonded to. It keeps any trapped electrons at every minimum and saddle on its way, and in r²SCAN has a barrier back of at least 0.15 eV. Its barrier is r²SCAN's highest saddle over the start, with no zero-point energy or correction for images. Where it has several, those within 0.1 eV of that one were tested too, and some lower ones, as where its prefactor is large. Its rate adds the waiting time over any of them that lengthens the wait by a quarter or more in some method. An untested one may still be the slowest. A rate is along that one way, and counts no time in any minimum but the start. A hop's end may fall further. A single hop may be undone, so these aren't the activation energies of diffusion. Climbing-image nudged elastic bands (NEBs) ran towards the likeliest neighbouring minima. A saddle was sought at each hump, and any that converged was relaxed down both sides, until saddles, or NEBs with no hump, joined the two ends, or a few rounds had run. The lowest hops found are given, with each sort of end in turn. Rates are from harmonic transition-state theory with quantum modes and no thermal expansion, times Skodje and Truhlar's tunnelling factor for a parabolic barrier. A prefactor is one saddle's rate divided by exp(−barrier/kT), so it includes the zero-point energy, which the barrier leaves out. Every method's rate has r²SCAN's prefactor, in which any other mode within 15 cm⁻¹ of zero counts as 15. The modes are the whole cell's, at the lower cutoff. Structures and charges are r²SCAN's. In, Ga and Zn count as bonded to O within 2.65, 2.35 and 2.5 Å, and to H within 2.45, 2.2 and 2.25. A bond to O is broken or made if it passes that by 0.15 Å on both sides. Coordinates are in Å from the O, the vacant site, the H or the middle of two H.", "film's_making": "The film is modelled by 8 cubic, periodic and stoichiometric cells of 168 atoms, with no surface and no hydrogen of their own. A learned potential cooled each from a melt, at 10 K/ps from 1,900 to 700 K, at no pressure. r²SCAN relaxed the cells to zero pressure, though a cube keeps a shear stress of about 1 GPa, and aged them: it put a vacancy (neutral, and +2) or a proton at each O, or a hydride beside each metal atom, relaxed, undid that and relaxed again, and kept any form that was over 0.04 eV lower with no O–O or metal–metal bond. A wider search can still find lower ones. A sputtered or ALD film isn't made so, and its structure may differ.", "known_errors": "At 34 sites r²SCAN's search was repeated with twice the effort and another seed. Of their 50 lowest barriers, 37 stayed within 0.05 eV. The rest moved by a median of 24%, and three several-fold, mostly as the defect began in another form. At the full cutoff and with opposite finite differences, 12 hops' r²SCAN prefactors moved by 0.08 of a decade (root mean square; 20%), but the harmonic approximation itself wasn't tested. Converged again in cells eight times as large, in r²SCAN at the lower cutoff, 61 barriers moved by 0.10 eV (root mean square; 12% of their mean), and most where the defect rearranges the film widely. Nine more had saddles whose filled level lay over r²SCAN's conduction edge or within 0.3 eV of it, and at least four of those ionised. Even with their electrons kept at the defect, the nine fell by 25% on average (17% in HSE06 at those structures), and two by over 75%. At the same structures, 31 r²SCAN barriers differed in VASP by 0.05 eV (root mean square; 6%). Against the RPA at the same structures, 36 barriers of defects with H were on average 12% lower in r²SCAN, and 7 to 8% in HSE06 and DD-PBE0, while HISS's scattered by 12%. For 24 of bare vacancies, the root mean square difference was 5% in HSE06 and DD-PBE0, 10% in r²SCAN and 14% in HISS.", "lab_check": "We found no measured barrier or rate that is known to be this defect's, so these values are unchecked. Models of films' anneals and transistors' drift that were built on like calculations have missed their tests against measurements.", "cell": {"atoms": "Ga48 Zn24 O96", "side_Å": 12.83, "film's_density_g/cm³": 5.08}, "site": "cell 1, site 114 (Ga3), an O that was chosen at random, apart from its cell's others, but its defect then led to a lower form of the cell, in which it needn't be a typical one", "charges": [{"charge": "0", "start": {"vacant_O_site_in_the_perfect_film": {"its_metals_(and_how_many_O_each_has)": "Ga at 1.86 Å (4 O), Ga at 1.87 Å (4 O), Ga at 1.94 Å (4 O)", "Bader_charge_e": -1.33, "electron's_potential_energy_over_the_mean_at_O_eV": -0.88}, "hydrogen_is": "two H on metals", "hydrogen": [{"nearest_O_Å": 2.639, "its_metals": "Ga at 1.55 Å (3 O)", "other_H_Å": 2.198, "Bader_charge_e": -0.42}, {"nearest_O_Å": 2.463, "its_metals": "Ga at 1.58 Å (3 O), Ga at 1.94 Å (4 O)", "other_H_Å": 2.198, "Bader_charge_e": -0.44}]}, "search": "61 relaxations at neighbouring places, 27 NEBs and 29 saddles", "hops": [{"hop": "H moves among the metals", "saddles_on_the_way": 2, "H_moves_Å": [1.74, 1.15], "film's_change": {"furthest_move": "Zn by 0.80 Å", "move_over_0.5_Å": "1 Zn and 1 O", "bonds_broken": "1 Zn–O", "bonds_made": "3 Zn–O"}, "saddle": {"its_unstable_mode_moves_most": "H", "hydrogen": [{"nearest_O_Å": 2.512, "its_metals": "Zn at 1.75 Å (4 O)", "other_H_Å": 2.436, "Bader_charge_e": -0.53}, {"nearest_O_Å": 2.67, "its_metals": "Ga at 1.71 Å (3 O), Ga at 1.80 Å (3 O)", "other_H_Å": 2.436, "Bader_charge_e": -0.49}], "atoms_within_3.5_Å_of_the_moving_H_xyz": "H 0.00 0.00 0.00; Zn 0.58 1.58 -0.50; Ga 2.21 -0.77 0.19; H -1.72 -1.40 -1.01; Ga -0.18 -2.04 -1.41; O 2.16 0.43 -1.21; Ga -2.09 0.33 -1.35; O 1.10 -2.28 -0.09; O -1.28 1.95 -1.16; O 0.47 2.21 1.44; O 2.21 -0.20 1.93; O 0.17 -0.85 -2.82; Ga 0.95 1.00 2.66; O -2.54 0.84 2.22", "imaginary_wavenumber_cm⁻¹": 267}, "end": {"hydrogen_is": "two H on metals", "hydrogen": [{"nearest_O_Å": 2.439, "its_metals": "Ga at 1.76 Å (4 O), Zn at 1.92 Å (4 O)", "other_H_Å": 2.671, "Bader_charge_e": -0.52}, {"nearest_O_Å": 2.621, "its_metals": "Ga at 1.73 Å (3 O), Ga at 1.76 Å (3 O)", "other_H_Å": 2.671, "Bader_charge_e": -0.48}]}, "end_over_the_start_eV": {"r²SCAN": 1.12, "HSE06": 1.21, "DD-PBE0": 1.27, "HISS": 1.46, "HSE06, relaxed": 1.21}, "barrier_eV": {"r²SCAN": 1.27, "HSE06": 1.35, "DD-PBE0": 1.42, "HISS": 1.62, "HSE06, relaxed": 1.35}, "barrier's_range_across_methods": {"eV": 0.35, "percent_of_their_mean": 25}, "repeats": [{"method": "r²SCAN in VASP 6.6.1, with its usual PAW potentials (In_d, Ga_d, Zn, O and H), at 600 eV and at the same k-point and structures. Where a filled level lies within 0.5 eV of the conduction edge, the lower of a singlet and a triplet is taken. A charged cell's PBEsol start warns of BRMIX, as it begins from neutral atoms.", "barrier_eV": 1.23}], "zero-point_change_eV": -0.14, "rates": {"100 °C": {"prefactor_THz": 4600.0, "log10_of_the_rate_per_second": {"r²SCAN": -1.5, "HSE06": -2.5, "DD-PBE0": -3.5, "HISS": -6.3, "HSE06, relaxed": -2.5}, "range_in_decades": 4.7, "H's_rate_over_D's": 1.9}, "250 °C": {"prefactor_THz": 2000.0, "log10_of_the_rate_per_second": {"r²SCAN": 3.0, "HSE06": 2.3, "DD-PBE0": 1.6, "HISS": -0.3, "HSE06, relaxed": 2.3}, "range_in_decades": 3.4, "H's_rate_over_D's": 1.6}, "400 °C": {"prefactor_THz": 1400.0, "log10_of_the_rate_per_second": {"r²SCAN": 5.6, "HSE06": 5.1, "DD-PBE0": 4.5, "HISS": 3.0, "HSE06, relaxed": 5.1}, "range_in_decades": 2.6, "H's_rate_over_D's": 1.5}}, "notes": ["Its prefactor is unusually large, as the modes are much softer at the saddle. The harmonic rate may be too high, or another of its saddles may limit it."]}, {"hop": "from two H on metals to H₂", "saddles_on_the_way": 2, "H_moves_Å": [2.07, 3.27], "film's_change": {"furthest_move": "O by 0.78 Å", "move_over_0.5_Å": "1 O and 2 Zn", "bonds_broken": "3 Zn–O", "bonds_made": "3 Zn–O"}, "saddle": {"its_unstable_mode_moves_most": "H", "hydrogen": [{"nearest_O_Å": 2.647, "its_metals": "Ga at 1.84 Å (3 O), Ga at 1.85 Å (3 O)", "other_H_Å": 1.061, "Bader_charge_e": -0.22}, {"nearest_O_Å": 2.419, "its_metals": "Ga at 1.64 Å (4 O)", "other_H_Å": 1.061, "Bader_charge_e": -0.35}], "atoms_within_3.5_Å_of_the_moving_H_xyz": "H 0.00 0.00 0.00; H -0.70 -0.57 0.56; Ga -0.29 1.67 -0.72; Ga 1.60 -0.47 -0.79; Ga -1.94 -1.59 0.28; O -1.86 1.87 0.23; O 1.27 -2.20 -1.37; O 2.76 -0.81 0.67; O -0.86 1.43 -2.51; O 1.96 0.43 -2.40; O -2.00 -1.84 -1.56; O -0.93 -2.89 1.18; Ga -2.26 1.18 2.05; O -3.06 -0.35 1.27; O 0.52 3.28 -0.38", "imaginary_wavenumber_cm⁻¹": 661}, "end": {"hydrogen_is": "H₂", "hydrogen": [{"nearest_O_Å": 2.376, "other_H_Å": 0.748, "Bader_charge_e": 0.0}, {"nearest_O_Å": 2.303, "other_H_Å": 0.748, "Bader_charge_e": -0.02}], "trapped_electrons": {"in_a_bond_whose_level_is_mixed_with_r²SCAN's_highest_valence_state,_or_lies_under_it": "Ga with 3 O (and gains 0.63 e), Ga with 3 O (and gains 0.59 e)", "closest_of_those_metals": "Ga–Ga at 2.56 Å, against 3.17 in the perfect film"}}, "end_over_the_start_eV": {"r²SCAN": -0.15, "HSE06": -0.09, "DD-PBE0": 0.01, "HISS": 0.13, "HSE06, relaxed": -0.08}, "barrier_eV": {"r²SCAN": 1.36, "HSE06": 1.49, "DD-PBE0": 1.62, "HISS": 1.83, "HSE06, relaxed": 1.49}, "barrier's_range_across_methods": {"eV": 0.47, "percent_of_their_mean": 30}, "zero-point_change_eV": -0.13, "rates": {"100 °C": {"prefactor_THz": 1200.0, "log10_of_the_rate_per_second": {"r²SCAN": -3.3, "HSE06": -5.0, "DD-PBE0": -6.8, "HISS": -9.7, "HSE06, relaxed": -5.1}, "range_in_decades": 6.4, "H's_rate_over_D's": 2.1}, "250 °C": {"prefactor_THz": 530.0, "log10_of_the_rate_per_second": {"r²SCAN": 1.6, "HSE06": 0.4, "DD-PBE0": -0.9, "HISS": -2.9, "HSE06, relaxed": 0.4}, "range_in_decades": 4.6, "H's_rate_over_D's": 1.7}, "400 °C": {"prefactor_THz": 360.0, "log10_of_the_rate_per_second": {"r²SCAN": 4.4, "HSE06": 3.4, "DD-PBE0": 2.4, "HISS": 0.8, "HSE06, relaxed": 3.4}, "range_in_decades": 3.5, "H's_rate_over_D's": 1.6}}}, {"hop": "from two H on metals to one H on metal and a hydroxyl", "saddles_on_the_way": 1, "H_moves_Å": [0.17, 3.25], "film's_change": {"furthest_move": "O by 0.92 Å", "move_over_0.5_Å": "1 O and 1 Ga", "bonds_broken": "2 Ga–O"}, "saddle": {"its_unstable_mode_moves_most": "H", "hydrogen": [{"nearest_O_Å": 2.702, "its_metals": "Ga at 1.54 Å (3 O), Ga at 2.20 Å (3 O)", "other_H_Å": 2.571, "Bader_charge_e": -0.41}, {"nearest_O_Å": 1.235, "next_O_Å": 2.73, "between_those_O_Å": 3.69, "nearest_O's_metals": "Ga at 1.85 Å (4 O), Ga at 1.86 Å (4 O)", "other_H_Å": 2.571, "Bader_charge_e": 0.17}], "atoms_within_3.5_Å_of_the_moving_H_xyz": "H 0.00 0.00 0.00; O -0.78 -0.64 0.72; Ga 1.15 0.75 -1.08; Ga -2.18 -0.03 -0.31; H 0.29 2.55 -0.17; Ga -0.13 -1.72 2.08; O 2.62 0.71 0.23; O 1.52 -0.72 -2.28; O -2.13 -0.24 -2.09; O 1.56 -1.21 2.46; Zn -0.44 -0.79 -3.06; Ga 2.90 -0.81 1.28; O -3.02 1.28 0.72", "imaginary_wavenumber_cm⁻¹": 916}, "end": {"hydrogen_is": "one H on metal and a hydroxyl", "hydrogen": [{"nearest_O_Å": 2.642, "its_metals": "Ga at 1.55 Å (3 O)", "other_H_Å": 3.349, "Bader_charge_e": -0.42}, {"nearest_O_Å": 0.984, "next_O_Å": 1.68, "between_those_O_Å": 2.65, "nearest_O's_metals": "Ga at 1.85 Å (4 O), Zn at 1.94 Å (4 O)", "other_H_Å": 3.349, "Bader_charge_e": 0.62}], "trapped_electrons": {"of_the_highest_filled_level": "Ga with 3 O has 17% (and gains 0.63 e), Ga with 3 O has 16% (and gains 0.61 e)", "closest_of_those_metals": "Ga–Ga at 2.48 Å, against 3.24 in the perfect film"}}, "end_over_the_start_eV": {"r²SCAN": -0.56, "HSE06": -0.67, "DD-PBE0": -0.67, "HISS": -0.71, "HSE06, relaxed": -0.67}, "barrier_eV": {"r²SCAN": 1.36, "HSE06": 1.44, "DD-PBE0": 1.55, "HISS": 1.69, "HSE06, relaxed": 1.44}, "barrier's_range_across_methods": {"eV": 0.32, "percent_of_their_mean": 22}, "zero-point_change_eV": -0.12, "rates": {"100 °C": {"prefactor_THz": 4800.0, "log10_of_the_rate_per_second": {"r²SCAN": -2.7, "HSE06": -3.8, "DD-PBE0": -5.2, "HISS": -7.1, "HSE06, relaxed": -3.8}, "range_in_decades": 4.3, "H's_rate_over_D's": 2.8}, "250 °C": {"prefactor_THz": 1900.0, "log10_of_the_rate_per_second": {"r²SCAN": 2.1, "HSE06": 1.4, "DD-PBE0": 0.4, "HISS": -1.0, "HSE06, relaxed": 1.4}, "range_in_decades": 3.1, "H's_rate_over_D's": 2.0}, "400 °C": {"prefactor_THz": 1300.0, "log10_of_the_rate_per_second": {"r²SCAN": 4.9, "HSE06": 4.3, "DD-PBE0": 3.5, "HISS": 2.5, "HSE06, relaxed": 4.3}, "range_in_decades": 2.4, "H's_rate_over_D's": 1.7}}, "notes": ["Its prefactor is unusually large, as the modes are much softer at the saddle. The harmonic rate may be too high."]}]}], "note_on_the_runs": "A run of rough relaxations has up to four, with the time of all and the steps of the longest.", "run_times": ["rough r²SCAN relaxations of a search, in our DFT code, 16 runs (169 atoms): 384 to 1,330 s each on 4 vCPUs (AMD EPYC, Intel Xeon).", "rough r²SCAN bands, with their saddles and descents, in our DFT code, 27 runs (169 atoms): 179 to 4,195 s each on 4 vCPUs (AMD EPYC, Intel Xeon).", "r²SCAN saddle search and single point, in our DFT code, 3 runs (169 atoms): 238 to 267 s each on 8 vCPUs (AMD EPYC, Intel Xeon).", "single points in HSE06, DD-PBE0, HISS, with the search for lower states, in our DFT code, 6 runs (169 atoms): 37 to 49 s each on one H100.", "HSE06 saddle search and single point, in our DFT code, 3 runs (169 atoms): 25 to 29 s each on one H100.", "r²SCAN relaxation and single point, in our DFT code, 3 runs (169 atoms): 175 to 229 s each on 8 vCPUs (AMD EPYC, Intel Xeon).", "HSE06 relaxation and single point, in our DFT code, 3 runs (169 atoms): 20 to 23 s each on one H100.", "the whole cell's rough r²SCAN force constants, by finite differences, in our DFT code, 4 runs (169 atoms): 158 to 180 s each on one H100."]}